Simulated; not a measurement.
{"series": "Reactions with SiH4 in the gas: silylation, by its H–SiH3, at a precursor's CH3CH(CH3)O", "what_changes": "the precursor, which may be a fragment of one or the product of its earlier exchanges, and may never have been made", "about": "These values are gathered from the members' own records, and the series may have further members that aren't given here. A pair of members is compared in the methods that have both. The methods disagree on it if two put it in opposite orders, each by more than any stated margin, and it's otherwise too close to tell if one is within that margin. Signs are counted likewise. A percentage is null where the mean size is within the margin. Agreement between methods doesn't show that they're right.", "quantities": [{"quantity": "the reaction's enthalpy at 298 K, in kJ/mol", "methods_and_checks": ["Single points in def2-TZVPD in PySCF, on ωB97X-D3(BJ) structures (or in a few cases ωB97X-V's) that the learned potential OrbMol-v2 proposed, with harmonic thermal terms. Each is one reaction of free molecules in the gas, which was listed by rule, and the pair may react faster in another way. Against measurements on small molecules, ωB97M-V missed three of our five marks. Its reaction enthalpies are off by 7 kJ/mol on average (8%) in 27 cases with no transition metal, which passed, and by 20 (24%) in 14 with one, which missed. Its 16 rates of abstraction are off threefold on average, which passed. Its 12 other rates are off twentyfold, and their changes between like cases by 106%, which missed. The worst are its only two of transition metals: Ti(NMe2)4 with NH3 is ten million times too slow, for no known reason, and Fe(CO)4 with H2, which changes spin, 20,000 times too fast. Its 20 activation energies are off by 7 kJ/mol (42%), which missed. In that order CCSD(T), which lacks that Ti case, is off by 6%, 16%, elevenfold, eightfold and 21%. Four more cases have no calculated rate. Nearly all the rates are of silanes and germanes, and none is of Mo, W, Ru, Rh or Ir, nor of an exchange between centres, a silylation, an addition to an oxo or a transfer of O."], "members": [{"member": "Al(CH3CH(CH3)O)(CH3)2 + SiH4 → Al(SiH3)(CH3)2 + CH3CH(CH3)OH", "ωB97M-V": 150.3, "PW6B95-D3(BJ)": 141.0, "PBE0-D3(BJ)": 127.9, "r²SCAN-D4": 144.2}, {"member": "Ti(CH3CH(CH3)O)4 + SiH4 → Ti(CH3CH(CH3)O)3(SiH3) + CH3CH(CH3)OH", "ωB97M-V": 137.2, "PW6B95-D3(BJ)": 136.0, "PBE0-D3(BJ)": 128.0, "r²SCAN-D4": 144.5}], "agreement": {"margin": 4.0, "all methods": {"on_each_member's_sign": {"agree": 2, "disagree": 0}, "on_each_pair's_order": {"agree": 0, "disagree": 0, "too_close_to_tell": 1}}, "PW6B95-D3(BJ) against ωB97M-V": {"on_each_member's_sign": {"agree": 2, "disagree": 0}, "on_each_pair's_order": {"agree": 1, "disagree": 0}, "mean_difference": -5.25, "mean_absolute_difference_as_percent_of_the_mean_size": 3.7, "mean_absolute_difference_in_changes_between_members_as_percent_of_their_mean_size": 61.8}, "PBE0-D3(BJ) against ωB97M-V": {"on_each_member's_sign": {"agree": 2, "disagree": 0}, "on_each_pair's_order": {"agree": 0, "disagree": 0, "too_close_to_tell": 1}, "mean_difference": -15.8, "mean_absolute_difference_as_percent_of_the_mean_size": 11.0, "mean_absolute_difference_in_changes_between_members_as_percent_of_their_mean_size": 100.8}, "r²SCAN-D4 against ωB97M-V": {"on_each_member's_sign": {"agree": 2, "disagree": 0}, "on_each_pair's_order": {"agree": 0, "disagree": 0, "too_close_to_tell": 1}, "mean_difference": 0.6, "mean_absolute_difference_as_percent_of_the_mean_size": 4.7, "mean_absolute_difference_in_changes_between_members_as_percent_of_their_mean_size": 102.3}}}, {"quantity": "the enthalpy of the fastest path's highest saddle over the free reactants at 298 K, in kJ/mol", "methods_and_checks": ["Single points in def2-TZVPD in PySCF, on ωB97X-D3(BJ) structures (or in a few cases ωB97X-V's) that the learned potential OrbMol-v2 proposed, with harmonic thermal terms. Each is one reaction of free molecules in the gas, which was listed by rule, and the pair may react faster in another way. Against measurements on small molecules, ωB97M-V missed three of our five marks. Its reaction enthalpies are off by 7 kJ/mol on average (8%) in 27 cases with no transition metal, which passed, and by 20 (24%) in 14 with one, which missed. Its 16 rates of abstraction are off threefold on average, which passed. Its 12 other rates are off twentyfold, and their changes between like cases by 106%, which missed. The worst are its only two of transition metals: Ti(NMe2)4 with NH3 is ten million times too slow, for no known reason, and Fe(CO)4 with H2, which changes spin, 20,000 times too fast. Its 20 activation energies are off by 7 kJ/mol (42%), which missed. In that order CCSD(T), which lacks that Ti case, is off by 6%, 16%, elevenfold, eightfold and 21%. Four more cases have no calculated rate. Nearly all the rates are of silanes and germanes, and none is of Mo, W, Ru, Rh or Ir, nor of an exchange between centres, a silylation, an addition to an oxo or a transfer of O."], "members": [{"member": "Al(CH3CH(CH3)O)(CH3)2 + SiH4 → Al(SiH3)(CH3)2 + CH3CH(CH3)OH", "ωB97M-V": 123.2, "PW6B95-D3(BJ)": 115.5, "PBE0-D3(BJ)": 96.3, "r²SCAN-D4": 98.4}, {"member": "Ti(CH3CH(CH3)O)4 + SiH4 → Ti(CH3CH(CH3)O)3(SiH3) + CH3CH(CH3)OH", "ωB97M-V": 158.9, "PW6B95-D3(BJ)": 151.7, "PBE0-D3(BJ)": 139.7, "r²SCAN-D4": 142.0}], "agreement": {"margin": 4.0, "all methods": {"on_each_member's_sign": {"agree": 2, "disagree": 0}, "on_each_pair's_order": {"agree": 1, "disagree": 0}}, "PW6B95-D3(BJ) against ωB97M-V": {"on_each_member's_sign": {"agree": 2, "disagree": 0}, "on_each_pair's_order": {"agree": 1, "disagree": 0}, "mean_difference": -7.45, "mean_absolute_difference_as_percent_of_the_mean_size": 5.3, "mean_absolute_difference_in_changes_between_members_as_percent_of_their_mean_size": 1.4}, "PBE0-D3(BJ) against ωB97M-V": {"on_each_member's_sign": {"agree": 2, "disagree": 0}, "on_each_pair's_order": {"agree": 1, "disagree": 0}, "mean_difference": -23.1, "mean_absolute_difference_as_percent_of_the_mean_size": 16.3, "mean_absolute_difference_in_changes_between_members_as_percent_of_their_mean_size": 21.6}, "r²SCAN-D4 against ωB97M-V": {"on_each_member's_sign": {"agree": 2, "disagree": 0}, "on_each_pair's_order": {"agree": 1, "disagree": 0}, "mean_difference": -20.9, "mean_absolute_difference_as_percent_of_the_mean_size": 14.8, "mean_absolute_difference_in_changes_between_members_as_percent_of_their_mean_size": 22.1}}}]}